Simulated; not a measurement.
{"material": "Fm-3m Xe(110) on C2/m Al₂O₃(100)", "family": "junctions of semiconductors and insulators", "design": {"substrate": "Al2O3 C2/m", "film": "Xe", "fit": 1}, "method": "One abrupt interface between two stoichiometric slabs in vacuum, at 0 K, with the film strained to the substrate. Indices are on the axes of each space group's standard setting. Each crystal was relaxed beforehand in r²SCAN+rVV10 in VASP. The learned potential PET-MAD ranked its faces and endings, and with D3 chose the arrangement, and but for magnetic metals and some other magnets set the film's thinning and inner displacements and each slab's far face, which DFT holds as they are. r²SCAN+rVV10 in our DFT code (PAW, 480 eV, dipole correction) relaxed up to 6 Å on each side of the interface, and the same atoms of each slab alone, for up to three pairs of endings. The values are those of the pair with the highest work of separation less the cost of its two cuts, which is the potential's less what the bare slabs gain in DFT. Band edges are those of the unstrained bulk crystals in HSE06, plus any spin–orbit shift from r²SCAN in VASP, lined up by the atoms' potentials in each slab's middle, and followed to the interface along any field there.", "check_against_measurements": {"summary": "The valence offsets were compared with published measurements on 103 pairs, whatever face was measured, and the conduction offsets on 40, many of them derived from measured gaps. They were 0.91 and 0.93 eV off (root mean square). Half of the valence offsets were within 0.38 eV, but 19 missed by over 1 eV, and the worst by 3.9 eV. Sorted afterwards, those with a face that is said to be made neutral by a partly filled plane, or with a warning of a field, did no better than predicting no change, and those with a gap of over 6 eV were about 1.2 eV off. The work and the dipole are unchecked. About a fifth of the library was added after this comparison: most of its magnets, ordered alloys and semimetals, every crystal of over 24 atoms, and those with Pr, Nd or a noble gas.", "properties": {"valence offset": {"bar": "missed, with a mean error in a change of 0.92 eV, against a bar of 0.35 and 1.76 for predicting no change", "least_change_taken_as_resolved": "0.95 eV"}, "conduction offset": {"bar": "missed, with a mean error in a change of 0.70 eV, against a bar of 0.35 and 1.42 for predicting no change", "least_change_taken_as_resolved": "0.95 eV"}}}, "known_limit": "Our DFT code often warns that a k-mesh, which is shifted off Γ, lacks the crystal's symmetry. For 107 bulk crystals with that warning, the HSE06 gaps were within 0.1 eV of VASP's. Its effect on the slabs is untested.", "warnings": ["Nothing tests how far the two crystals would react in time, or whether this interface could be grown. Other faces, endings or oxygen contents can give very different values."], "substrate": {"formula": "Al2O3", "space_group": "C2/m", "lattice_lengths_A": [11.754, 2.903, 5.61], "face": "(100)", "cells_in_the_ending": 1, "outer_planes_before_relaxing": "AlO₂, Al at 0.9 Å, O₂ at 2.0 Å", "on_the_relaxed_bare_face": "each element's outermost atom lies at a depth of 0.0 Å for O and 0.3 Å for Al", "hse06_gap_eV": 6.64, "r2scan_rvv10_gap_without_spin_orbit_coupling_eV": 5.57, "spin_orbit_coupling_included": false, "bare_ionisation_energy_eV": 7.94, "bare_electron_affinity_eV": 1.3}, "film": {"formula": "Xe", "space_group": "Fm-3m", "lattice_lengths_A": [6.121, 6.121, 6.121], "face": "(110)", "cells_in_the_ending": 1, "outer_planes_before_relaxing": "Xe, Xe at 2.2 Å", "note": "The lattice lengths are the unstrained crystal's, and the bare levels the strained film's.", "hse06_gap_eV": 6.97, "r2scan_rvv10_gap_without_spin_orbit_coupling_eV": 6.83, "spin_orbit_coupling_included": true, "bare_ionisation_energy_eV": 7.96, "bare_electron_affinity_eV": 0.99}, "fit": "3 cells of Xe(110) on 5 of Al₂O₃(100), with [001] along [011], in 81.4 Å² and 227 atoms; the film is strained by +3.6% and −1.1% in the plane and −0.8% along its normal", "values": {"valence_offset_eV": -0.15, "conduction_offset_eV": 0.18, "work_of_separation_J_per_m2": 0.13, "shortest_distance_across_A": 3.54, "interface_dipole_eV": -0.12, "alignment": "between types I and II, as the two valence edges are nearly level"}, "standard_errors": {}, "definitions": {"valence_offset_eV": "The film's valence edge less the substrate's.", "conduction_offset_eV": "The film's conduction edge less the substrate's.", "work_of_separation_J_per_m2": "The energy to part the interface into two relaxed slabs, with the film still strained.", "shortest_distance_across_A": "The shortest distance between an atom of the substrate and one of the film.", "interface_dipole_eV": "How far joining raises the film's levels against the substrate's, from where a common vacuum level puts them."}, "search": ["the learned potential PET-MAD, with D3's dispersion, relaxed 32 placings, and has a work of separation of 0.10 J/m² for this one", "Al₂O₃ ends, before relaxing and in one cell of its face, in AlO₂, Al at 0.9 Å, O₂ at 2.0 Å"], "other_endings": [], "bonding": "shortest distance across 3.54 Å (Xe–O, the film's atom first); contacts within 1.17 times their covalent radii and 0.7 Å of both atoms' shortest: none", "structure": {"cell_A": [[2.903, 5.61, 0.0], [-11.611, 5.61, 0.0], [0.0, 0.0, 56.0]], "symbols": "O O Al Al O O Al Al O O O O Al Al O O Al Al O O O O Al Al O O Al Al O O O O Al Al O O Al Al O O O O Al Al O O Al Al O O O O Al Al O O Al Al O O O O Al Al O O Al Al O O O O Al Al O O Al Al O O O O Al Al O O Al Al O O O O Al Al O O Al Al O O O O Al Al O O Al Al O O O O Al Al O O Al Al O O O O Al Al O O Al Al O O O O Al Al O O Al Al O O O O Al Al O O Al Al O O O O Al Al O O Al Al O O O O Al Al O O Al Al O O O O Al Al O O Al Al O O O O Al Al O O Al Al O O O O Al Al O O Al Al O O Xe Xe Xe Xe Xe Xe Xe Xe Xe Xe Xe Xe Xe Xe Xe Xe Xe Xe Xe Xe Xe Xe Xe Xe Xe Xe Xe", "substrate_atoms": 200, "positions_from_the_learned_potential_A": [[-7.26, 6.75, 7.07], [-7.26, 9.92, 7.09], [-8.71, 11.14, 7.33], [-7.26, 8.33, 7.91], [-8.71, 8.31, 8.92], [-8.71, 11.17, 9.15], [-10.16, 5.52, 10.11], [-8.71, 8.41, 10.8], [-7.26, 9.57, 10.9], [-7.26, 7.06, 11.0], [-8.71, 8.25, 12.75], [-5.81, 5.72, 12.88], [-7.26, 6.89, 12.92], [-8.71, 9.77, 13.69], [-7.26, 9.72, 14.67], [-7.26, 7.02, 14.78], [-8.71, 6.97, 15.76], [-7.26, 9.84, 16.53], [-8.71, 11.02, 16.57], [-5.81, 8.49, 16.7], [-7.26, 9.67, 18.45], [-7.26, 7.14, 18.58], [-8.71, 8.32, 18.62], [-10.16, 5.59, 19.39], [-8.71, 11.15, 20.37], [-8.71, 8.44, 20.48], [-7.26, 8.39, 21.46], [-8.71, 5.66, 22.23], [-7.26, 6.84, 22.27], [-7.26, 9.92, 22.4], [-8.71, 11.1, 24.15], [-5.8, 8.59, 24.26], [-7.26, 9.75, 24.34], [-8.71, 7.03, 25.04], [-7.25, 6.99, 26.01], [-7.26, 9.85, 26.23], [-8.71, 4.22, 27.24], [-7.25, 7.02, 27.82], [-5.8, 8.24, 28.07], [-5.8, 5.8, 28.09], [-4.35, 6.75, 7.07], [-7.26, 4.31, 7.09], [-8.71, 5.53, 7.33], [-4.35, 8.33, 7.91], [-5.81, 8.31, 8.92], [-8.71, 5.56, 9.15], [-7.26, 5.52, 10.11], [-5.8, 8.41, 10.8], [-7.26, 3.97, 10.9], [-4.35, 7.06, 11.0], [-5.81, 8.25, 12.75], [-2.9, 5.72, 12.88], [-4.35, 6.89, 12.92], [-5.81, 9.77, 13.69], [-7.26, 4.11, 14.67], [-4.35, 7.02, 14.78], [-5.81, 6.97, 15.76], [-7.26, 4.23, 16.53], [-8.71, 5.41, 16.57], [-5.81, 2.88, 16.7], [-7.26, 4.06, 18.45], [-4.35, 7.14, 18.58], [-5.81, 8.32, 18.62], [-7.26, 5.59, 19.39], [-8.71, 5.54, 20.37], [-5.81, 8.44, 20.48], [-4.35, 8.39, 21.46], [-5.81, 5.66, 22.23], [-4.35, 6.84, 22.27], [-7.26, 4.31, 22.4], [-8.71, 5.49, 24.15], [-5.8, 2.98, 24.26], [-7.26, 4.14, 24.34], [-5.8, 7.03, 25.04], [-4.35, 6.99, 26.01], [-7.25, 4.24, 26.23], [-5.8, 4.22, 27.24], [-4.35, 7.02, 27.82], [-2.9, 8.24, 28.07], [-2.9, 5.8, 28.09], [-1.45, 6.75, 7.07], [-4.35, 4.31, 7.09], [-5.81, 5.53, 7.33], [-4.35, 2.72, 7.91], [-2.9, 8.31, 8.92], [-5.8, 5.56, 9.15], [-4.35, 5.52, 10.11], [-2.9, 8.41, 10.8], [-4.35, 3.97, 10.9], [-1.45, 7.06, 11.0], [-2.9, 8.25, 12.75], [-0.0, 5.72, 12.88], [-1.45, 6.89, 12.92], [-5.81, 4.16, 13.69], [-4.35, 4.11, 14.67], [-1.45, 7.02, 14.78], [-2.9, 6.97, 15.76], [-4.35, 4.23, 16.53], [-5.81, 5.41, 16.57], [-2.9, 2.88, 16.7], [-4.35, 4.06, 18.45], [-1.45, 7.14, 18.58], [-2.9, 8.32, 18.62], [-4.35, 5.59, 19.39], [-5.81, 5.54, 20.37], [-5.81, 2.83, 20.48], [-4.35, 2.78, 21.46], [-2.9, 5.66, 22.23], [-1.45, 6.84, 22.27], [-4.35, 4.31, 22.4], [-5.81, 5.49, 24.15], [-2.9, 2.98, 24.26], [-4.35, 4.15, 24.34], [-2.9, 7.03, 25.04], [-1.45, 6.99, 26.01], [-4.35, 4.24, 26.23], [-2.9, 4.22, 27.24], [-1.45, 7.02, 27.82], [-2.9, 2.63, 28.06], [0.0, 5.8, 28.09], [-10.16, 6.75, 7.07], [1.45, 4.31, 7.09], [0.0, 5.53, 7.33], [-10.16, 8.33, 7.91], [0.0, 2.7, 8.92], [0.0, 5.56, 9.15], [1.45, 5.52, 10.11], [0.0, 2.8, 10.8], [1.45, 3.97, 10.9], [-10.16, 7.06, 11.0], [0.0, 2.64, 12.75], [-8.71, 5.72, 12.88], [-10.16, 6.89, 12.92], [0.0, 4.16, 13.69], [1.45, 4.11, 14.67], [-10.16, 7.02, 14.78], [-0.0, 1.36, 15.76], [1.45, 4.23, 16.53], [-0.0, 5.41, 16.57], [-8.71, 8.49, 16.7], [1.45, 4.06, 18.45], [-10.16, 7.14, 18.58], [-0.0, 2.71, 18.62], [1.45, 5.59, 19.39], [-0.0, 5.54, 20.37], [-0.0, 2.83, 20.48], [-10.16, 8.39, 21.46], [0.0, 0.05, 22.23], [-10.16, 6.84, 22.27], [1.45, 4.31, 22.4], [-0.0, 5.49, 24.15], [-8.71, 8.59, 24.26], [1.45, 4.15, 24.34], [0.0, 1.42, 25.04], [-10.16, 6.99, 26.01], [1.45, 4.24, 26.23], [-8.71, 9.83, 27.24], [-10.16, 7.02, 27.82], [-8.71, 8.24, 28.06], [-8.71, 5.8, 28.09], [-1.45, 1.14, 7.07], [-1.45, 4.31, 7.09], [-2.9, 5.53, 7.33], [-1.45, 2.72, 7.91], [-2.9, 2.7, 8.92], [-2.9, 5.56, 9.15], [-1.45, 5.52, 10.11], [-2.9, 2.8, 10.8], [-1.45, 3.97, 10.9], [-1.45, 1.45, 11.0], [-2.9, 2.64, 12.75], [-0.0, 0.11, 12.88], [-1.45, 1.28, 12.92], [-2.9, 4.16, 13.69], [-1.45, 4.11, 14.67], [-1.45, 1.41, 14.78], [0.0, 6.97, 15.76], [-1.45, 4.23, 16.53], [-2.9, 5.41, 16.57], [-0.0, 2.88, 16.7], [-1.45, 4.06, 18.45], [-1.45, 1.53, 18.58], [-2.9, 2.71, 18.62], [-1.45, 5.59, 19.39], [-2.9, 5.54, 20.37], [-2.9, 2.83, 20.48], [-1.45, 2.78, 21.46], [-0.0, 5.66, 22.23], [-1.45, 1.23, 22.27], [-1.45, 4.31, 22.4], [-2.9, 5.49, 24.15], [0.0, 2.98, 24.26], [-1.45, 4.15, 24.34], [-2.9, 1.42, 25.04], [-1.45, 1.38, 26.01], [-1.45, 4.24, 26.23], [0.0, 4.22, 27.24], [-1.45, 1.41, 27.82], [0.0, 2.63, 28.06], [0.0, 0.19, 28.08], [-0.17, 0.5, 48.93], [-0.65, 4.24, 46.72], [-0.15, 0.5, 44.54], [-0.62, 4.24, 42.35], [-0.14, 0.5, 40.2], [-0.62, 4.24, 38.05], [-0.16, 0.5, 35.91], [-0.68, 4.25, 33.62], [-0.19, 0.52, 31.63], [-4.04, 2.37, 48.93], [-4.52, 6.11, 46.72], [-4.03, 2.37, 44.54], [-4.49, 6.11, 42.35], [-4.01, 2.37, 40.2], [-4.49, 6.11, 38.05], [-4.04, 2.38, 35.89], [-4.55, 6.12, 33.49], [-4.06, 2.36, 31.6], [-7.91, 4.24, 48.93], [-8.39, 7.98, 46.72], [-7.9, 4.24, 44.54], [-8.36, 7.98, 42.35], [-7.88, 4.24, 40.2], [-8.36, 7.98, 38.05], [-7.91, 4.24, 35.84], [-8.4, 7.98, 33.55], [-7.92, 4.25, 31.45]], "relaxed_positions_A": [[-7.26, 6.75, 7.07], [-7.26, 9.92, 7.09], [-8.71, 11.14, 7.33], [-7.26, 8.33, 7.91], [-8.71, 8.31, 8.92], [-8.71, 11.17, 9.15], [-10.16, 5.52, 10.11], [-8.71, 8.41, 10.8], [-7.26, 9.57, 10.9], [-7.26, 7.06, 11.0], [-8.71, 8.25, 12.75], [-5.81, 5.72, 12.88], [-7.26, 6.89, 12.92], [-8.71, 9.77, 13.69], [-7.26, 9.72, 14.67], [-7.26, 7.02, 14.78], [-8.71, 6.97, 15.76], [-7.26, 9.84, 16.53], [-8.71, 11.02, 16.57], [-5.81, 8.49, 16.7], [-7.26, 9.67, 18.45], [-7.26, 7.14, 18.58], [-8.71, 8.32, 18.62], [-10.16, 5.59, 19.39], [-8.71, 11.15, 20.37], [-8.71, 8.44, 20.48], [-7.26, 8.39, 21.46], [-8.71, 5.66, 22.23], [-7.26, 6.84, 22.27], [-7.26, 9.92, 22.4], [-8.71, 11.09, 24.16], [-5.8, 8.59, 24.27], [-7.26, 9.75, 24.35], [-8.71, 7.03, 25.05], [-7.26, 6.99, 26.02], [-7.25, 9.85, 26.23], [-8.71, 4.22, 27.25], [-7.26, 7.02, 27.83], [-5.81, 8.24, 28.06], [-5.8, 5.8, 28.09], [-4.35, 6.75, 7.07], [-7.26, 4.31, 7.09], [-8.71, 5.53, 7.33], [-4.35, 8.33, 7.91], [-5.81, 8.31, 8.92], [-8.71, 5.56, 9.15], [-7.26, 5.52, 10.11], [-5.8, 8.41, 10.8], [-7.26, 3.97, 10.9], [-4.35, 7.06, 11.0], [-5.81, 8.25, 12.75], [-2.9, 5.72, 12.88], [-4.35, 6.89, 12.92], [-5.81, 9.77, 13.69], [-7.26, 4.11, 14.67], [-4.35, 7.02, 14.78], [-5.81, 6.97, 15.76], [-7.26, 4.23, 16.53], [-8.71, 5.41, 16.57], [-5.81, 2.88, 16.7], [-7.26, 4.06, 18.45], [-4.35, 7.14, 18.58], [-5.81, 8.32, 18.62], [-7.26, 5.59, 19.39], [-8.71, 5.54, 20.37], [-5.81, 8.44, 20.48], [-4.35, 8.39, 21.46], [-5.81, 5.66, 22.23], [-4.35, 6.84, 22.27], [-7.26, 4.31, 22.4], [-8.71, 5.48, 24.16], [-5.8, 2.98, 24.27], [-7.26, 4.14, 24.35], [-5.8, 7.03, 25.05], [-4.35, 6.99, 26.02], [-7.25, 4.24, 26.23], [-5.8, 4.22, 27.25], [-4.35, 7.01, 27.84], [-2.9, 8.24, 28.06], [-2.9, 5.8, 28.09], [-1.45, 6.75, 7.07], [-4.35, 4.31, 7.09], [-5.81, 5.53, 7.33], [-4.35, 2.72, 7.91], [-2.9, 8.31, 8.92], [-5.8, 5.56, 9.15], [-4.35, 5.52, 10.11], [-2.9, 8.41, 10.8], [-4.35, 3.97, 10.9], [-1.45, 7.06, 11.0], [-2.9, 8.25, 12.75], [0.0, 5.72, 12.88], [-1.45, 6.89, 12.92], [-5.81, 4.16, 13.69], [-4.35, 4.11, 14.67], [-1.45, 7.02, 14.78], [-2.9, 6.97, 15.76], [-4.35, 4.23, 16.53], [-5.81, 5.41, 16.57], [-2.9, 2.88, 16.7], [-4.35, 4.06, 18.45], [-1.45, 7.14, 18.58], [-2.9, 8.32, 18.62], [-4.35, 5.59, 19.39], [-5.81, 5.54, 20.37], [-5.81, 2.83, 20.48], [-4.35, 2.78, 21.46], [-2.9, 5.66, 22.23], [-1.45, 6.84, 22.27], [-4.35, 4.31, 22.4], [-5.8, 5.49, 24.16], [-2.9, 2.98, 24.27], [-4.35, 4.14, 24.35], [-2.9, 7.03, 25.05], [-1.45, 6.99, 26.02], [-4.35, 4.24, 26.23], [-2.9, 4.22, 27.25], [-1.45, 7.02, 27.84], [-2.9, 2.63, 28.05], [0.0, 5.8, 28.09], [-10.16, 6.75, 7.07], [1.45, 4.31, 7.09], [0.0, 5.53, 7.33], [-10.16, 8.33, 7.91], [0.0, 2.7, 8.92], [0.0, 5.56, 9.15], [1.45, 5.52, 10.11], [0.0, 2.8, 10.8], [1.45, 3.97, 10.9], [-10.16, 7.06, 11.0], [0.0, 2.64, 12.75], [-8.71, 5.72, 12.88], [-10.16, 6.89, 12.92], [0.0, 4.16, 13.69], [1.45, 4.11, 14.67], [-10.16, 7.02, 14.78], [0.0, 1.36, 15.76], [1.45, 4.23, 16.53], [0.0, 5.41, 16.57], [-8.71, 8.49, 16.7], [1.45, 4.06, 18.45], [-10.16, 7.14, 18.58], [0.0, 2.71, 18.62], [1.45, 5.59, 19.39], [0.0, 5.54, 20.37], [0.0, 2.83, 20.48], [-10.16, 8.39, 21.46], [0.0, 0.05, 22.23], [-10.16, 6.84, 22.27], [1.45, 4.31, 22.4], [-0.0, 5.49, 24.16], [-8.71, 8.59, 24.27], [1.45, 4.14, 24.35], [0.0, 1.42, 25.05], [-10.16, 6.99, 26.01], [1.45, 4.24, 26.23], [-8.71, 9.83, 27.24], [-10.16, 7.02, 27.83], [-8.71, 8.24, 28.06], [-8.71, 5.8, 28.08], [-1.45, 1.14, 7.07], [-1.45, 4.31, 7.09], [-2.9, 5.53, 7.33], [-1.45, 2.72, 7.91], [-2.9, 2.7, 8.92], [-2.9, 5.56, 9.15], [-1.45, 5.52, 10.11], [-2.9, 2.8, 10.8], [-1.45, 3.97, 10.9], [-1.45, 1.45, 11.0], [-2.9, 2.64, 12.75], [0.0, 0.11, 12.88], [-1.45, 1.28, 12.92], [-2.9, 4.16, 13.69], [-1.45, 4.11, 14.67], [-1.45, 1.41, 14.78], [0.0, 6.97, 15.76], [-1.45, 4.23, 16.53], [-2.9, 5.41, 16.57], [0.0, 2.88, 16.7], [-1.45, 4.06, 18.45], [-1.45, 1.53, 18.58], [-2.9, 2.71, 18.62], [-1.45, 5.59, 19.39], [-2.9, 5.54, 20.37], [-2.9, 2.83, 20.48], [-1.45, 2.78, 21.46], [0.0, 5.66, 22.23], [-1.45, 1.23, 22.27], [-1.45, 4.31, 22.4], [-2.9, 5.49, 24.16], [-0.0, 2.98, 24.27], [-1.45, 4.14, 24.35], [-2.9, 1.42, 25.05], [-1.45, 1.38, 26.01], [-1.45, 4.24, 26.23], [0.0, 4.22, 27.25], [-1.45, 1.41, 27.83], [0.0, 2.63, 28.06], [0.0, 0.19, 28.07], [-0.17, 0.5, 48.83], [-0.65, 4.24, 46.62], [-0.16, 0.5, 44.44], [-0.63, 4.24, 42.25], [-0.15, 0.5, 40.1], [-0.63, 4.24, 37.95], [-0.17, 0.5, 35.85], [-0.69, 4.24, 33.63], [-0.2, 0.54, 31.59], [-4.04, 2.37, 48.83], [-4.52, 6.11, 46.62], [-4.03, 2.37, 44.44], [-4.5, 6.11, 42.25], [-4.02, 2.37, 40.1], [-4.5, 6.11, 37.95], [-4.04, 2.38, 35.83], [-4.56, 6.12, 33.54], [-4.1, 2.34, 31.49], [-7.91, 4.24, 48.83], [-8.39, 7.98, 46.62], [-7.9, 4.24, 44.44], [-8.37, 7.98, 42.25], [-7.89, 4.24, 40.1], [-8.37, 7.98, 37.95], [-7.91, 4.24, 35.79], [-8.4, 7.99, 33.57], [-7.92, 4.25, 31.4]], "largest_force_eV_per_A": 0.051}, "run_times": ["structure search with the learned potential PET-MAD and D3 (227 atoms): 880 s on 16 vCPUs (AMD EPYC).", "r²SCAN+rVV10 potentials and edges of a bulk crystal in our DFT code, 2 runs (1 to 10 atoms): 4 to 5 s each on 16 vCPUs (AMD EPYC, Intel Xeon).", "HSE06 band edges of a bulk crystal in our DFT code, 2 runs (1 to 10 atoms): 6 to 27 s each on 16 vCPUs (AMD EPYC, Intel Xeon).", "r²SCAN+rVV10 relaxation of a slab in our DFT code, 3 runs (27 to 227 atoms): 45 to 473 s each on 16 vCPUs (AMD EPYC).", "r²SCAN+rVV10 single point of a slab in our DFT code, 3 runs (27 to 227 atoms): 21 to 202 s each on 16 vCPUs (AMD EPYC)."]}